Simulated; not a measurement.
{"material": "P3₁21 GeO₂(10-10) on Pmc2₁ InGaN₂(010) [wurtzite (10-10)]", "family": "junctions of semiconductors and insulators", "design": {"substrate": "InGaN2", "film": "GeO2 P3_121", "fit": 1}, "method": "One abrupt interface between two stoichiometric slabs in vacuum, at 0 K, with the film strained to the substrate. Indices are on the axes of each space group's standard setting. Each crystal was relaxed beforehand in r²SCAN+rVV10 in VASP. The learned potential PET-MAD ranked its faces and endings, and with D3 chose the arrangement, and but for magnetic metals and some other magnets set the film's thinning and inner displacements and each slab's far face, which DFT holds as they are. r²SCAN+rVV10 in our DFT code (PAW, 480 eV, dipole correction) relaxed up to 6 Å on each side of the interface, and the same atoms of each slab alone, for up to three pairs of endings. The values are those of the pair with the highest work of separation less the cost of its two cuts, which is the potential's less what the bare slabs gain in DFT. That pair's bare film is then compared, by its shape, with a table, made once beforehand, of the substrates that this library's calculations relaxed for the same cut of its face. Here the most like of them lies clearly above the lowest in a cell that tiles this one, of those with no more paired anions. So the film is also started from that lowest slab, strained to fit, and relaxed and run in the same way as the search's. It ends 0.26 J/m² lower, so the work of separation, the film's bare levels and the dipole are that film's. The field that carries the film's band edges to the interface in the joined cell is still fitted with the search's own film. Band edges are those of the unstrained bulk crystals in HSE06, plus any spin–orbit shift, lined up by the atoms' potentials in each slab's middle, and followed to the interface along any field there. The spin–orbit shifts of InGaN₂ and GeO₂ are from r²SCAN in VASP.", "check_against_measurements": {"summary": "The valence offsets were compared with published measurements on 103 pairs, whatever face was measured, and the conduction offsets on 40, many of them derived from measured gaps. They were 0.91 and 0.93 eV off (root mean square). Half of the valence offsets were within 0.38 eV, but 19 missed by over 1 eV, and the worst by 3.9 eV. Sorted afterwards, those with a face that is said to be made neutral by a partly filled plane, or with a warning of a field, did no better than predicting no change, and those with a gap of over 6 eV were about 1.2 eV off. The work and the dipole are unchecked. About a fifth of the library was added after this comparison: most of its magnets, ordered alloys and semimetals, every crystal of over 24 atoms, and those with Pr, Nd or a noble gas.", "properties": {"valence offset": {"bar": "missed, with a mean error in a change of 0.92 eV, against a bar of 0.35 and 1.76 for predicting no change", "least_change_taken_as_resolved": "0.95 eV"}, "conduction offset": {"bar": "missed, with a mean error in a change of 0.70 eV, against a bar of 0.35 and 1.42 for predicting no change", "least_change_taken_as_resolved": "0.95 eV"}}}, "warnings": ["Under this face, InGaN₂'s ordered cell has planes with unlike shares of In and Ga, where a random alloy's are alike. So its bare levels and the values belong to this ordering and ending, and needn't be the alloy's.", "InGaN₂ is a small ordered cell, which stands for a crystal whose mixed atoms are usually disordered. Its gap and band edges may differ from a random one's by a few tenths of an eV.", "Nothing tests how far the two crystals would react in time, or whether this interface could be grown. Other faces, endings or oxygen contents can give very different values."], "caution": "Some of these results are doubtful; see the notes after them.", "substrate": {"formula": "InGaN2", "space_group": "Pmc2_1", "lattice_lengths_A": [3.341, 5.848, 5.45], "face": "(010)", "cells_in_the_ending": 1, "outer_planes_before_relaxing": "GaN, InN at 1.0 Å", "on_the_relaxed_bare_face": "each element's outermost atom lies at a depth of 0.0 Å for N, 0.4 Å for Ga and 0.9 Å for In", "hse06_gap_eV": 1.59, "r2scan_rvv10_gap_without_spin_orbit_coupling_eV": 0.82, "spin_orbit_coupling_included": true, "bare_ionisation_energy_eV": 6.57, "bare_electron_affinity_eV": 4.97}, "film": {"formula": "GeO2", "space_group": "P3_121", "lattice_lengths_A": [4.927, 4.927, 5.651], "face": "(10-10)", "cells_in_the_ending": 1, "outer_planes_before_relaxing": "O, GeO at 0.5 Å, GeO at 1.2 Å, O at 1.6 Å", "on_the_relaxed_bare_face": "each element's outermost atom lies at a depth of 0.0 Å for O and 0.6 Å for Ge", "note": "The lattice lengths are the unstrained crystal's, and the bare levels the strained film's.", "hse06_gap_eV": 5.43, "r2scan_rvv10_gap_without_spin_orbit_coupling_eV": 4.14, "spin_orbit_coupling_included": true, "bare_ionisation_energy_eV": 9.72, "bare_electron_affinity_eV": 4.28}, "fit": "2 cells of GeO₂(10-10) on 3 of InGaN₂(010), with [0001] along [001], in 54.6 Å² and 186 atoms; the film is strained by +1.7% and −3.6% in the plane and +1.3% along its normal", "values": {"valence_offset_eV": -2.39, "conduction_offset_eV": 1.44, "work_of_separation_J_per_m2": 1.79, "shortest_distance_across_A": 1.82, "interface_dipole_eV": 0.76, "alignment": "straddling (type I), with the lower conduction edge in InGaN₂ and the higher valence edge in InGaN₂"}, "standard_errors": {"valence_offset_eV": 0.06, "conduction_offset_eV": 0.06, "work_of_separation_J_per_m2": 0.05, "shortest_distance_across_A": 0.03, "interface_dipole_eV": 0.43}, "definitions": {"valence_offset_eV": "The film's valence edge less the substrate's.", "conduction_offset_eV": "The film's conduction edge less the substrate's.", "work_of_separation_J_per_m2": "The energy to part the interface into two relaxed slabs, with the film still strained.", "shortest_distance_across_A": "The shortest distance between an atom of the substrate and one of the film.", "interface_dipole_eV": "How far joining raises the film's levels against the substrate's, from where a common vacuum level puts them.", "standard_errors": "Rough allowances for tied endings or joined cells, a field in a slab, charge in r²SCAN's bands or a semimetal's gap on the k-mesh. They aren't statistical, and leave out the method's own error."}, "search": ["the learned potential PET-MAD, with D3's dispersion, relaxed 64 placings of 4 pairs of endings, and has a work of separation of 2.02 J/m² for this one, against its own bare slabs", "InGaN₂ ends, before relaxing and in one cell of its face, in GaN, InN at 1.0 Å", "GeO₂ ends, before relaxing and in one cell of its face, in O, GeO at 0.5 Å, GeO at 1.2 Å, O at 1.6 Å", "InGaN₂'s indices are on its ordered cell's axes, and its (010) is the (10-10) face of its parent wurtzite", "GeO₂ is chiral, and the search may have laid it in either hand"], "other_endings": ["with InGaN₂ ending in InN, GaN at 1.0 Å, GaN at 2.8 Å, the search's own cells rank 0.06 J/m² behind in the same DFT, and that pair was taken no further", "with InGaN₂ ending in InN, GaN at 1.0 Å, GaN at 2.8 Å and GeO₂ ending in O, Ge at 0.4 Å, O at 0.7 Å, O at 1.7 Å, the search's own cells rank 0.34 J/m² behind in the same DFT, and that pair was taken no further", "another pair of endings ties with the first, in this ranking or in the potential's alone, so its values could have come first"], "bonding": "shortest distance across 1.82 Å (O–Ga, the film's atom first); contacts within 1.17 times their covalent radii and 0.7 Å of both atoms' shortest: O–Ga 5.5 per nm² at 1.82–2.18 Å, Ge–N 3.7 per nm² at 1.85–1.87 Å", "structure": {"cell_A": [[0.0, 5.45, 0.0], [-10.023, 0.0, 0.0], [0.0, 0.0, 60.48]], "symbols": "N Ga N In In N Ga N N Ga N In In N Ga N N Ga N In In N Ga N N Ga N In In N Ga N N Ga N In In N Ga N N Ga N In In N Ga N N Ga N In In N Ga N N Ga N In In N Ga N N Ga N In In N Ga N N Ga N In In N Ga N N Ga N In In N Ga N N Ga N In In N Ga N O Ge O O O Ge Ge O O O Ge O O O Ge Ge O O O Ge O O O Ge Ge O O O Ge O O O Ge Ge O O O Ge O O O Ge Ge O O O Ge O O O Ge Ge O O O Ge O O O Ge Ge O O O Ge O O O Ge Ge O O O Ge O O O Ge Ge O O O Ge O O O Ge Ge O O", "substrate_atoms": 96, "positions_from_the_learned_potential_A": [[-5.01, 3.51, 7.9], [-5.01, 5.28, 8.26], [-6.69, 0.59, 8.85], [-6.68, 2.74, 8.84], [-6.69, 5.42, 11.0], [-6.68, 3.26, 11.01], [-5.01, 2.73, 11.91], [-5.01, 0.78, 12.02], [-5.01, 3.5, 13.7], [-5.01, 5.44, 13.8], [-6.68, 0.55, 14.71], [-6.68, 2.72, 14.77], [-6.68, 5.45, 16.8], [-6.68, 3.28, 16.86], [-5.01, 2.72, 17.77], [-5.01, 0.77, 17.87], [-5.01, 3.5, 19.55], [-5.01, 5.44, 19.65], [-6.68, 0.55, 20.56], [-6.68, 2.72, 20.62], [-6.68, 5.45, 22.64], [-6.68, 3.28, 22.71], [-5.01, 2.72, 23.62], [-5.01, 0.77, 23.72], [-5.03, 3.5, 25.4], [-5.02, 5.44, 25.48], [-6.71, 0.53, 26.37], [-6.69, 2.69, 26.48], [-6.64, 5.38, 28.46], [-6.73, 3.25, 28.58], [-4.97, 2.62, 29.35], [-5.0, 0.78, 29.3], [-1.67, 3.51, 7.9], [-1.67, 5.28, 8.26], [-3.34, 0.59, 8.85], [-3.34, 2.74, 8.84], [-3.34, 5.42, 11.0], [-3.34, 3.26, 11.01], [-1.67, 2.73, 11.91], [-1.67, 0.78, 12.02], [-1.67, 3.5, 13.7], [-1.67, 5.44, 13.8], [-3.34, 0.55, 14.71], [-3.34, 2.72, 14.77], [-3.34, 5.45, 16.8], [-3.34, 3.28, 16.86], [-1.67, 2.72, 17.77], [-1.67, 0.77, 17.87], [-1.67, 3.5, 19.55], [-1.67, 5.44, 19.65], [-3.34, 0.55, 20.56], [-3.34, 2.72, 20.62], [-3.34, 5.45, 22.64], [-3.34, 3.28, 22.71], [-1.67, 2.72, 23.62], [-1.67, 0.77, 23.72], [-1.65, 3.51, 25.37], [-1.64, 5.45, 25.49], [-3.31, 0.57, 26.31], [-3.32, 2.72, 26.42], [-3.38, 0.02, 28.36], [-3.27, 3.34, 28.47], [-1.72, 2.83, 29.48], [-1.81, 0.9, 29.64], [-8.35, 3.51, 7.9], [-8.36, 5.28, 8.26], [-0.0, 0.59, 8.85], [-10.02, 2.74, 8.84], [-0.0, 5.42, 11.0], [-0.0, 3.26, 11.01], [-8.35, 2.73, 11.91], [-8.36, 0.78, 12.02], [-8.35, 3.5, 13.7], [-8.35, 5.44, 13.8], [0.0, 0.55, 14.71], [0.0, 2.72, 14.77], [0.0, 5.45, 16.8], [0.0, 3.28, 16.86], [-8.35, 2.72, 17.77], [-8.35, 0.77, 17.87], [-8.35, 3.5, 19.55], [-8.35, 5.44, 19.65], [0.0, 0.55, 20.56], [0.0, 2.72, 20.62], [0.0, 5.45, 22.64], [0.0, 3.28, 22.71], [-8.35, 2.72, 23.62], [-8.35, 0.77, 23.72], [-8.36, 3.49, 25.4], [-8.37, 5.44, 25.51], [-0.0, 0.55, 26.51], [-0.01, 2.74, 26.47], [-0.02, 0.03, 28.66], [-0.04, 3.31, 28.56], [-8.39, 2.69, 29.42], [-8.25, 0.74, 29.62], [-1.18, 0.61, 52.58], [-6.39, 1.57, 51.3], [-0.47, 3.0, 50.91], [-7.54, 1.35, 49.99], [-8.27, 4.05, 49.58], [-9.92, 3.56, 49.36], [-7.43, 5.42, 48.91], [-0.73, 4.99, 48.81], [-0.07, 2.27, 48.2], [-8.02, 0.44, 47.34], [-9.01, 1.81, 46.92], [-7.97, 3.16, 46.55], [-9.98, 1.36, 45.55], [-0.68, 4.1, 45.25], [-7.34, 3.6, 44.99], [-9.84, 5.42, 44.5], [-8.2, 4.93, 44.25], [-7.48, 2.21, 43.95], [-0.45, 0.42, 42.94], [-6.48, 1.79, 42.59], [-0.46, 3.17, 42.23], [-7.47, 1.36, 41.23], [-8.2, 4.1, 40.92], [-9.85, 3.6, 40.67], [-7.34, 5.42, 40.18], [-0.68, 4.93, 39.92], [-9.98, 2.21, 39.62], [-7.97, 0.42, 38.62], [-8.99, 1.79, 38.26], [-7.98, 3.17, 37.91], [-9.98, 1.36, 36.9], [-0.68, 4.1, 36.6], [-7.34, 3.6, 36.35], [-9.83, 5.4, 35.9], [-8.17, 4.97, 35.65], [-7.43, 2.33, 35.14], [-0.59, 0.37, 34.41], [-6.26, 2.0, 33.88], [-0.18, 3.22, 33.74], [-6.95, 1.74, 32.31], [-9.18, 5.4, 32.27], [-9.91, 3.82, 32.14], [-7.75, 0.47, 31.41], [-1.43, 4.11, 31.17], [-9.03, 2.76, 31.14], [-6.19, 0.61, 52.58], [-1.38, 1.57, 51.3], [-5.48, 3.0, 50.91], [-2.53, 1.35, 49.99], [-3.26, 4.05, 49.58], [-4.91, 3.56, 49.36], [-2.42, 5.42, 48.91], [-5.75, 4.99, 48.81], [-5.08, 2.27, 48.2], [-3.01, 0.44, 47.34], [-4.0, 1.81, 46.92], [-2.96, 3.16, 46.55], [-4.97, 1.36, 45.55], [-5.69, 4.1, 45.25], [-2.33, 3.6, 44.99], [-4.83, 5.42, 44.5], [-3.19, 4.93, 44.25], [-2.46, 2.21, 43.95], [-5.46, 0.42, 42.94], [-1.47, 1.79, 42.59], [-5.47, 3.17, 42.23], [-2.46, 1.36, 41.23], [-3.19, 4.1, 40.92], [-4.83, 3.6, 40.67], [-2.33, 5.42, 40.18], [-5.69, 4.93, 39.92], [-4.97, 2.21, 39.62], [-2.96, 0.42, 38.62], [-3.97, 1.79, 38.26], [-2.97, 3.17, 37.91], [-4.97, 1.36, 36.9], [-5.69, 4.1, 36.6], [-2.33, 3.6, 36.35], [-4.84, 5.42, 35.85], [-3.18, 4.96, 35.65], [-2.48, 2.32, 35.15], [-5.46, 0.51, 34.32], [-1.29, 1.87, 33.97], [-5.2, 3.38, 33.65], [-1.72, 1.59, 32.3], [-3.82, 0.01, 32.16], [-5.02, 4.17, 32.07], [-2.32, 0.28, 31.32], [-6.6, 4.59, 31.43], [-4.32, 3.03, 31.0]], "relaxed_positions_A": [[-5.01, 3.51, 7.9], [-5.01, 5.28, 8.26], [-6.69, 0.59, 8.85], [-6.68, 2.74, 8.84], [-6.69, 5.42, 11.0], [-6.68, 3.26, 11.01], [-5.01, 2.73, 11.91], [-5.01, 0.78, 12.02], [-5.01, 3.5, 13.7], [-5.01, 5.44, 13.8], [-6.68, 0.55, 14.71], [-6.68, 2.72, 14.77], [-6.68, 5.45, 16.8], [-6.68, 3.28, 16.86], [-5.01, 2.72, 17.77], [-5.01, 0.77, 17.87], [-5.01, 3.5, 19.55], [-5.01, 5.44, 19.65], [-6.68, 0.55, 20.56], [-6.68, 2.72, 20.62], [-6.68, 5.45, 22.64], [-6.68, 3.28, 22.71], [-5.01, 2.72, 23.62], [-5.01, 0.77, 23.72], [-5.03, 3.49, 25.4], [-5.03, 5.44, 25.48], [-6.7, 0.53, 26.37], [-6.69, 2.69, 26.48], [-6.63, 5.38, 28.47], [-6.73, 3.24, 28.59], [-4.97, 2.6, 29.36], [-4.99, 0.75, 29.35], [-1.67, 3.51, 7.9], [-1.67, 5.28, 8.26], [-3.34, 0.59, 8.85], [-3.34, 2.74, 8.84], [-3.34, 5.42, 11.0], [-3.34, 3.26, 11.01], [-1.67, 2.73, 11.91], [-1.67, 0.78, 12.02], [-1.67, 3.5, 13.7], [-1.67, 5.44, 13.8], [-3.34, 0.55, 14.71], [-3.34, 2.72, 14.77], [-3.34, 5.45, 16.8], [-3.34, 3.28, 16.86], [-1.67, 2.72, 17.77], [-1.67, 0.77, 17.87], [-1.67, 3.5, 19.55], [-1.67, 5.44, 19.65], [-3.34, 0.55, 20.56], [-3.34, 2.72, 20.62], [-3.34, 5.45, 22.64], [-3.34, 3.28, 22.71], [-1.67, 2.72, 23.62], [-1.67, 0.77, 23.72], [-1.65, 3.51, 25.37], [-1.64, 5.45, 25.49], [-3.32, 0.57, 26.31], [-3.32, 2.72, 26.41], [-3.38, 0.01, 28.37], [-3.28, 3.33, 28.47], [-1.72, 2.82, 29.47], [-1.8, 0.89, 29.64], [-8.35, 3.51, 7.9], [-8.36, 5.28, 8.26], [-0.0, 0.59, 8.85], [-10.02, 2.74, 8.84], [-0.0, 5.42, 11.0], [-0.0, 3.26, 11.01], [-8.35, 2.73, 11.91], [-8.36, 0.78, 12.02], [-8.35, 3.5, 13.7], [-8.35, 5.44, 13.8], [0.0, 0.55, 14.71], [0.0, 2.72, 14.77], [0.0, 5.45, 16.8], [0.0, 3.28, 16.86], [-8.35, 2.72, 17.77], [-8.35, 0.77, 17.87], [-8.35, 3.5, 19.55], [-8.35, 5.44, 19.65], [0.0, 0.55, 20.56], [0.0, 2.72, 20.62], [0.0, 5.45, 22.64], [0.0, 3.28, 22.71], [-8.35, 2.72, 23.62], [-8.35, 0.77, 23.72], [-8.36, 3.49, 25.4], [-8.37, 5.44, 25.51], [-0.0, 0.55, 26.51], [-0.01, 2.73, 26.47], [-0.02, 0.02, 28.66], [-0.04, 3.3, 28.57], [-8.39, 2.69, 29.42], [-8.24, 0.74, 29.63], [-1.18, 0.61, 52.56], [-6.39, 1.57, 51.28], [-0.46, 3.0, 50.89], [-7.54, 1.34, 49.97], [-8.26, 4.04, 49.56], [-9.92, 3.56, 49.34], [-7.43, 5.41, 48.89], [-0.73, 4.99, 48.79], [-0.07, 2.27, 48.18], [-8.01, 0.44, 47.32], [-9.01, 1.81, 46.9], [-7.97, 3.16, 46.53], [-9.98, 1.36, 45.53], [-0.68, 4.09, 45.22], [-7.34, 3.6, 44.97], [-9.84, 5.42, 44.48], [-8.19, 4.93, 44.23], [-7.47, 2.21, 43.93], [-0.45, 0.42, 42.92], [-6.48, 1.79, 42.57], [-0.46, 3.17, 42.21], [-7.47, 1.36, 41.21], [-8.19, 4.09, 40.9], [-9.84, 3.6, 40.65], [-7.34, 5.42, 40.16], [-0.68, 4.93, 39.9], [-9.98, 2.21, 39.6], [-7.97, 0.42, 38.6], [-8.98, 1.79, 38.24], [-7.97, 3.17, 37.89], [-9.98, 1.36, 36.88], [-0.68, 4.09, 36.58], [-7.34, 3.6, 36.33], [-9.83, 5.4, 35.87], [-8.17, 4.97, 35.63], [-7.43, 2.33, 35.13], [-0.59, 0.37, 34.4], [-6.25, 2.01, 33.87], [-0.18, 3.22, 33.74], [-6.95, 1.75, 32.3], [-9.18, 5.4, 32.28], [-9.91, 3.83, 32.14], [-7.76, 0.48, 31.41], [-1.43, 4.12, 31.19], [-9.04, 2.76, 31.14], [-6.19, 0.61, 52.56], [-1.38, 1.57, 51.28], [-5.47, 3.0, 50.89], [-2.53, 1.34, 49.97], [-3.25, 4.04, 49.56], [-4.91, 3.56, 49.34], [-2.42, 5.41, 48.89], [-5.74, 4.99, 48.79], [-5.08, 2.27, 48.18], [-3.0, 0.44, 47.32], [-4.0, 1.81, 46.9], [-2.96, 3.16, 46.53], [-4.96, 1.36, 45.53], [-5.69, 4.09, 45.22], [-2.32, 3.6, 44.97], [-4.83, 5.42, 44.48], [-3.18, 4.93, 44.23], [-2.46, 2.21, 43.93], [-5.46, 0.42, 42.92], [-1.46, 1.79, 42.57], [-5.47, 3.17, 42.21], [-2.46, 1.36, 41.21], [-3.18, 4.09, 40.9], [-4.83, 3.6, 40.65], [-2.32, 5.42, 40.16], [-5.69, 4.93, 39.9], [-4.97, 2.21, 39.6], [-2.95, 0.42, 38.6], [-3.97, 1.79, 38.24], [-2.96, 3.17, 37.89], [-4.96, 1.36, 36.88], [-5.69, 4.09, 36.58], [-2.32, 3.6, 36.33], [-4.84, 5.42, 35.83], [-3.17, 4.97, 35.64], [-2.49, 2.31, 35.14], [-5.46, 0.51, 34.3], [-1.29, 1.87, 33.95], [-5.2, 3.39, 33.66], [-1.73, 1.6, 32.29], [-3.81, 0.01, 32.18], [-5.02, 4.18, 32.07], [-2.32, 0.28, 31.32], [-6.61, 4.59, 31.45], [-4.32, 3.04, 31.0]], "largest_force_eV_per_A": 0.077}, "notes_on_the_results": {"warnings": ["The joined cell has rearranged, moving an atom of O in GeO₂ by 1.6 Å, and another search could end elsewhere.", "Alone, the slab of GeO₂ has rearranged, moving an atom of O by 2.1 Å. Its bare levels are that slab's, and the work is measured against it.", "The joined cell is the search's own, and wasn't started again from the lower bare film, so it may not be the lowest. A lower one would have a higher work, and could have another line-up and dipole.", "The comparison with measurements had each search's own bare slabs and joined cell, so it doesn't test a work that is found this way."]}, "run_times": ["structure search with the learned potential PET-MAD and D3 (186 atoms): 993 s on 16 vCPUs (AMD EPYC).", "r²SCAN+rVV10 potentials and edges of a bulk crystal in our DFT code, 2 runs (8 to 9 atoms): 4 s each on 16 vCPUs (AMD EPYC).", "HSE06 band edges of a bulk crystal in our DFT code, 2 runs (8 to 9 atoms): 9 to 22 s each on 16 vCPUs (AMD EPYC).", "r²SCAN+rVV10 relaxation of a slab in our DFT code, 7 runs (90 to 186 atoms): 129 to 916 s each on 16 vCPUs (AMD EPYC, Intel Xeon).", "r²SCAN+rVV10 single point of a slab in our DFT code, 7 runs (90 to 186 atoms): 25 to 209 s each on 16 vCPUs (AMD EPYC, Intel Xeon).", "r²SCAN+rVV10 relaxation of the film that starts from the table's slab in our DFT code (90 atoms): 129 s on 16 vCPUs (Intel Xeon).", "r²SCAN+rVV10 single point of the film that starts from the table's slab in our DFT code (90 atoms): 32 s on 16 vCPUs (Intel Xeon).", "HSE06 band edges of InGaN₂, at listed points and over the zone, in our DFT code (8 atoms): 9 s on 16 vCPUs (AMD EPYC).", "HSE06 band edges of GeO₂, at listed points and over the zone, in our DFT code (9 atoms): 12 s on 16 vCPUs (Intel Xeon)."]}